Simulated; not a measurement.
{"series": "Pairs of an interstitial H with a defect on a site of Si in orthorhombic Si2N2O, at the charge -2", "what_changes": "the partner", "about": "These values are gathered from the members' own records, and the series may have further members that aren't given here. A pair of members is compared in the methods that have both. The methods disagree on it if two put it in opposite orders, each by more than any stated margin, and it's otherwise too close to tell if one is within that margin. Signs are counted likewise. A percentage is null where the mean size is within the margin. Agreement between methods doesn't show that they're right.", "quantities": [{"quantity": "the relaxation volume with the Fermi level tied to the valence band's edge, in Å³", "methods_and_checks": ["Plane-wave PAW DFT, from supercells' stresses, with each method on its own lattice. Against measurements, and as a share of their mean size, HSE06 missed the volumes of 12 dopants in Si, Ge, GaAs and diamond by 20% on average, the pressure shifts of 16 levels in Si, Ge, GaAs and InP by 19%, and the traceless dipoles of 6 defects in Si and diamond by 26%, with every clear sign right. Most of those levels' shifts are largely the band's own. No other host was checked, and so no oxide or nitride."], "members": [{"member": "Al on a site of Si", "note": "In the search this pair lay above its separated parts at every Fermi level, so it isn't bound, and would last only while they can't move.", "HSE06": 12.3, "DD-r²SCAN": 13.0, "r²SCAN": 13.8, "HSEsol": 12.3}, {"member": "P on a site of Si", "HSE06": 17.1, "DD-r²SCAN": 17.9, "r²SCAN": 19.8}, {"member": "a vacancy of Si", "HSE06": 7.4, "DD-r²SCAN": 7.4, "r²SCAN": 8.0}], "agreement": {"margin": 0.7, "all methods": {"on_each_member's_sign": {"agree": 3, "disagree": 0}, "on_each_pair's_order": {"agree": 3, "disagree": 0}}, "DD-r²SCAN against HSE06": {"on_each_member's_sign": {"agree": 3, "disagree": 0}, "on_each_pair's_order": {"agree": 3, "disagree": 0}, "mean_difference": 0.5, "mean_absolute_difference_as_percent_of_the_mean_size": 4.1, "mean_absolute_difference_in_changes_between_members_as_percent_of_their_mean_size": 8.2}, "r²SCAN against HSE06": {"on_each_member's_sign": {"agree": 3, "disagree": 0}, "on_each_pair's_order": {"agree": 3, "disagree": 0}, "mean_difference": 1.6, "mean_absolute_difference_as_percent_of_the_mean_size": 13.0, "mean_absolute_difference_in_changes_between_members_as_percent_of_their_mean_size": 21.6}}}]}